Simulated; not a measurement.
{"property": "migration barrier, by several methods", "host": "GaP", "host_structure": "zinc-blende", "defect": "interstitial Ar", "charge": 0, "unpaired_electrons": 0, "definition": "The highest point of the lowest path that was found on which the guest can travel without end in at least one direction, counted from the defect's lowest form (a form is a relaxed local minimum), at a fixed charge and spin. As for diffusion in equilibrium, the path needn't pass through that form, though a guest that starts there has to get out of it first. The guest may take a host atom's site while that atom stays beside it (within 3.3 Å for the lowest form, unless the path has a lower one, and about 4.7 Å on the way, or 0.3 Å more in the larger cell). It leaves out the energy to form the defect, and any trapping at others. That path is r²SCAN's, for travel in all three dimensions. Only this charge was tried. It needn't be the stable one at a given Fermi level.", "in_every_method": "The structures are r²SCAN's, in fixed supercells on the host's r²SCAN lattice, and the other methods' values are at those. A method shares the doubts of those that it builds on. There is no zero-point, thermal or spin–orbit term, and the two functionals have no added dispersion term. The values are for supercells with no spin polarisation, and a state with opposite moments on two parts of the defect can be lower.", "check_against_measurements": "The measured barriers were of guests and vacancies, mostly in silicon, all under 2.1 eV, and none of a halogen. RPA+ and CCSD(T) came no nearer than r²SCAN. The search can miss a lower form or path, which no later method would mend, and a measured barrier can include trapping or be along a harder direction.", "methods": [{"method": "r²SCAN", "program": "dft", "how": "Plane-wave PAW DFT, on the host's r²SCAN lattice, with the supercell fixed and all atoms free. Forms were relaxed from many starts and joined by climbing-image elastic bands, in r²SCAN at 420 eV, in 64 sites with 2×2×2 k-points. The search then went on from its low forms and hops in 216 sites with one mean-value k-point. In all it took 64 relaxations and 47 bands in r²SCAN. r²SCAN's barrier is from single points on the deciding structures, at 520 eV with 2×2×2 k-points. Those runs were made earlier, and aren't among the times below.", "known_error": "It missed 20 measured barriers in covalent semiconductors by 0.11 eV on average (at worst 0.75 too low).", "barrier_eV": 0.86}, {"method": "HSE06", "program": "dft", "how": "r²SCAN's value, plus the change from r²SCAN to HSE06 in self-consistent single points, in 64 sites at 520 eV with 2×2×2 k-points.", "known_error": "It missed 20 measured barriers in covalent semiconductors by 0.14 eV on average (at worst 0.76 too low).", "barrier_eV": 0.9}, {"method": "RPA+ on r²SCAN's orbitals", "program": "dft", "how": "r²SCAN's value, plus the change from r²SCAN to exact exchange with random-phase correlation and a local short-range correction, evaluated once on r²SCAN's orbitals. That is for the whole cell of 64 sites at 500 eV, without the cores' correlation, at the one k-point (½, ½, 0).", "known_error": "It missed 19 measured barriers in covalent semiconductors by 0.11 eV on average (at worst 0.78 too low). Another k-point moved its change by up to 0.24 eV in a test with a small gap, and by 0.03 or less in four others.", "barrier_eV": 0.9, "each_run_with_its_scf": ["15.3 minutes on 32 vCPUs, with 20 GiB", "16.9 minutes on 32 vCPUs, with 20 GiB"]}, {"method": "RPA+ on HSE06's orbitals", "program": "dft", "how": "HSE06's value, plus the change from HSE06 to exact exchange with random-phase correlation and a local short-range correction, evaluated once on HSE06's orbitals. That is for the whole cell of 64 sites at 500 eV, without the cores' correlation, at the one k-point (½, ½, 0).", "known_error": "It missed 20 measured barriers in covalent semiconductors by 0.11 eV on average (at worst 0.77 too low). Other k-points moved its change by up to 0.05 eV in five hops in Si and Ge.", "barrier_eV": 0.91, "each_run_with_its_scf": ["19.6 minutes on 32 vCPUs, with 25 GiB", "19.2 minutes on 32 vCPUs, with 25 GiB"]}, {"method": "CCSD(T) embedded in RPA+", "program": "dft", "how": "The value in RPA+ on HSE06's orbitals, plus the change when coupled cluster with singles, doubles and perturbative triples replaces it for a region around the defect, in the same cell and at the same k-point. It keeps about 8 to 11 virtual natural orbitals for each occupied one, with an MP2 correction for more. The rest of the crystal stays in RPA+.", "known_error": "It missed 20 measured barriers in covalent semiconductors by 0.11 eV on average (at worst 0.73 too low). A larger region or more virtual orbitals moved it by up to 0.03 eV in five simple closed-shell hops.", "why_null": "It wasn't run, since a region of whole shells, with all the nearest neighbours of the atoms that change, would have over about 48 occupied orbitals, the limit that was set for these machines' memory.", "barrier_eV": null}], "structures": {"about": "r²SCAN's places in the smaller cell, in Å, of the atoms near the change, at the minimum and then at the saddle, where like atoms are paired by nearness. The saddle needn't lie beside the minimum, so the arrows needn't show a single hop, and an atom's periodic image may be nearer to the guest than the place that is shown.", "unit_cell_ang": [[5.451, 0.0, 0.0], [0.0, 5.451, 0.0], [0.0, 0.0, 5.451]], "supercell_ang": [[0.0, 0.0, 10.902], [10.902, 0.0, 0.0], [0.0, 10.902, 0.0]], "atoms": ["Ar 0.00 0.00 0.00 → -0.14 -0.14 -0.56", "P 0.00 0.00 -2.83 → 0.44 0.44 -3.22", "Ga -1.47 -1.47 -1.47 → -1.86 -1.86 -0.94", "Ga 1.37 -1.37 -4.12 → 1.41 -1.36 -4.14", "Ga -1.37 1.37 -4.12 → -1.36 1.41 -4.14", "P -2.80 -2.80 -2.80 → -2.77 -2.77 -2.80", "Ga 1.47 1.47 -1.47 → 1.58 1.57 -1.51", "P -2.84 0.00 0.00 → -2.93 -0.03 0.12", "P 0.00 -2.84 0.00 → -0.03 -2.93 0.12", "Ga -1.47 1.47 1.47 → -1.40 1.41 1.41", "Ga 1.47 -1.47 1.48 → 1.41 -1.40 1.41", "P 0.00 2.84 0.00 → 0.04 2.77 -0.01", "P 2.84 0.00 0.00 → 2.77 0.04 -0.01", "P 0.00 0.00 2.84 → 0.00 0.00 2.73", "Ga -4.11 -4.11 -1.35 → -4.11 -4.11 -1.36"]}, "run_times": ["r²SCAN single point, in the DFT code, 2 runs (65 atoms): 21 to 22 s each on 16 vCPUs (AMD EPYC).", "HSE06 single point, in the DFT code, 2 runs (65 atoms): 130 s each on 16 vCPUs (AMD EPYC).", "RPA+ single point on r²SCAN's orbitals, in the DFT code, 2 runs (65 atoms): 921 to 1,016 s each on 32 vCPUs (AMD EPYC).", "RPA+ single point on HSE06's orbitals, in the DFT code, 2 runs (65 atoms): 1,154 to 1,180 s each on 32 vCPUs (AMD EPYC)."]}